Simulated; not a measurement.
{"formula": "FrCm(SO4)2", "space_group": "P-3", "property": "altermagnetism and spin splitting", "method": {"name": "r²SCAN", "program": "dft", "known_error": "Its classing of a given order agreed with a second analysis for all 137 antiferromagnets in our tests, so it is as sure as the calculated order and structure."}, "notes": ["These values belong to the calculated collinear order, which may well not be the real one, and another order would have others.", "The values leave out spin–orbit coupling.", "The remaining notes are on the crystal's structure and ground state.", "Nearly all the compounds of Cm and Fr from which the hull is built are copies of like elements' compounds, so a missing competing phase is likelier than usual.", "The gap in r²SCAN is typically 20 to 30% too narrow, by our tests.", "With spin–orbit coupling a gap in r²SCAN is usually too narrow, so it needn't be nearer the real one than the gap without.", "r²SCAN can choose the wrong magnetic order, or give one to a crystal that really has none."], "caution": "The crystal's structure or ground state is in some doubt; see the notes after the results.", "structure": {"cell": {"a": 5.395, "c": 9.021}, "sites": [["Fr", "1a", 0, 0, 0], ["Cm", "1b", 0, 0, 0.5], ["S", "2d", "1/3", "2/3", 0.2839], ["O", "2d", "1/3", "2/3", 0.1231], ["O", "6g", 0.109, 0.3844, 0.3424]], "relaxed_in": "r²SCAN", "starting_structure": "a guess, made by putting other elements into another crystal's structure, with its cell estimated from like compounds, by learned potentials and a fit to DFT's volumes"}, "values": {"is_altermagnet": false, "largest_spin_moment_within_a_sphere_μB": 6.42}, "ground_state": {"method": "r²SCAN", "program": "dft", "energy_above_hull_meV_per_atom": 8, "magnetic_order": "antiferromagnetic", "kind_of_order_is_decided_in_this_method": false}, "notes_on_the_results": {"notes": ["In the calculated order, spins are opposed in 2/3 of the Cm–Cm pairs at 5.39 Å. The real crystal's pattern can be another.", "It isn't an altermagnet, since a translation takes one spin's atoms to the other's, which makes the two spins' bands the same at every k-point. None of the orders that were searched is one.", "The remaining notes are on the crystal's structure and ground state.", "The magnetic order is undecided, since the lowest states are too close to rank with confidence."]}}